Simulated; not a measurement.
{"reaction": "Si(OCH3)4 + SiH3N(CH3)2 → Si(N(CH3)2)(OCH3)3 + SiH3OCH3", "what": "Exchange of ligands in the gas: CH3O on Si changes places with N(CH3)2 on the Si of SiH3N(CH3)2.", "about": "One reaction of two uncharged molecules in the gas. The first is a precursor for atomic layer or chemical vapour deposition, a fragment of one or the product of its earlier exchanges, and the other a co-reactant, etchant, by-product or radical that it may meet. Such reactions run where doses overlap, and are only analogues of those on a surface. The reaction was listed by rule, so the same pair may react faster in another way, and its molecules may never have been made. Each is taken as a monomer, though some, such as BH3 and many of Al's, dimerise. Formulas show which atoms are joined, and no multiple bonds.", "method": {"program": "PySCF 2.15.1, in Gaussian basis sets with density fitting. Elements beyond Kr have scalar-relativistic core potentials, and lighter ones no relativity.", "search": "The learned potential OrbMol-v2 searched each molecule's shapes, conformers and spins. It sought the path from random guesses with the bonds half made, and by drawing the free molecules together, and followed each saddle down on both sides. Isomers of one complex are taken to interconvert freely.", "structures": "The lowest few forms of each molecule and the lowest path's saddles were relaxed in ωB97X-D3(BJ), in def2-TZVP with def2-SVP on C and H. So were that path's intermediates, and the reactants' complex and the deepest one where the potential binds them by over 34 kJ/mol, in one whole spin. That functional also gave the harmonic vibrations (by finite differences), the dipoles, the Mayer bond orders and the Hirshfeld charges, whose free atoms are spherical, spin-restricted Hartree–Fock ones.", "energies": "Single points on those structures in def2-TZVPD, with no counterpoise correction. ωB97M-V is the main method, and each molecule has the spin that is lowest in it. Open shells are unrestricted, and so is a singlet saddle, pair's complex or molecule with a partly filled d shell, where ωB97X-D3(BJ) finds that lower. Those states were tested for stability only in that functional, from which the others start. The d⁰ molecules of Cr, Ru and Os were tested too, unless a doubt says otherwise, but are taken as open shells only where all four functionals prefer that by 8 kJ/mol or more, since exact exchange favours it. Other singlet molecules are restricted and untested. r²SCAN has no exact exchange, and usually puts barriers too low. Spin–orbit coupling is left out, but for the levels of free O, OH and halogen atoms, which are from separate first-order PBE0 runs in our DFT code.", "thermal_terms": "Ideal gases at 1 bar, of rigid rotors with unscaled harmonic vibrations, each in one conformer. The entropy of modes under about 100 cm⁻¹ is damped by Grimme's formula. All the methods share these terms.", "rates": "Transition-state theory from the free reactants over each saddle, with Eckart's tunnelling. That is in series with their meeting, as hard spheres 5 Å across, and with the products' parting, by detailed balance with such a meeting (or for a single product, with its falling apart at kT/h). They're forward rates, in the limit of high pressure, with any complex in a steady state. An error of 10 kJ/mol changes one eightfold at 300 °C. The shared entropies' error can be tenfold too, and isn't in the spread."}, "known_errors": ["Against measurements on small molecules, ωB97M-V missed three of our five marks. Its reaction enthalpies are off by 7 kJ/mol on average (8%) in 27 cases with no transition metal, which passed, and by 20 (24%) in 14 with one, which missed. Its 16 rates of abstraction are off threefold on average, which passed. Its 12 other rates are off twentyfold, and their changes between like cases by 106%, which missed. The worst are its only two of transition metals: Ti(NMe2)4 with NH3 is ten million times too slow, for no known reason, and Fe(CO)4 with H2, which changes spin, 20,000 times too fast. Its 20 activation energies are off by 7 kJ/mol (42%), which missed. In that order CCSD(T), which lacks that Ti case, is off by 6%, 16%, elevenfold, eightfold and 21%. Four more cases have no calculated rate. Nearly all the rates are of silanes and germanes, and none is of Mo, W, Ru, Rh or Ir, nor of an exchange between centres, a silylation, an addition to an oxo or a transfer of O.", "In 47 random cases with a rate, most of them small, a separate search from other random starts gave one over ten times higher in 1 (2%), by 300,000 times, and over ten times lower in 2.", "DFT refines only the potential's lowest saddle for a stage, unless that fails. "], "molecules": {"Si(OCH3)4": {"spin": "singlet", "reacting_bonds": ["Si–O 1.63 Å, order 1.21"], "charges_e": ["Si +0.55"], "dipole_D": 0.01, "symmetry_number": 2}, "SiH3N(CH3)2": {"spin": "singlet", "reacting_bonds": ["Si–N 1.72 Å, order 1.11"], "charges_e": ["Si +0.34"], "dipole_D": 1.06, "symmetry_number": 1}, "Si(N(CH3)2)(OCH3)3": {"spin": "singlet", "reacting_bonds": ["Si–N 1.70 Å, order 1.18"], "charges_e": ["Si +0.53"], "dipole_D": 0.97, "symmetry_number": 1}, "SiH3OCH3": {"spin": "singlet", "reacting_bonds": ["Si–O 1.65 Å, order 1.13"], "charges_e": ["Si +0.38"], "dipole_D": 1.22, "symmetry_number": 1}}, "reaction_enthalpy_at_298_K_kJ_mol": {"ωB97M-V": 5.0, "PW6B95-D3(BJ)": 5.1, "PBE0-D3(BJ)": 5.9, "r²SCAN-D4": 6.2, "range": "1.2 kJ/mol, of values near zero", "signs": "agree"}, "of_which_zero_point_kJ_mol": 0.0, "reaction_entropy_at_298_K_J_mol_K": 4.4, "ωB97M-V_reaction_free_energy_at_1_bar_kJ_mol": {"100 °C": 3.3, "200 °C": 2.7, "300 °C": 2.1, "400 °C": 1.5}, "paths": [{"whole_spin": "singlet", "tries": 248, "path": "The lowest found. A lower one may exist.", "stages": [{"saddle_between": "the reactants' complex and an intermediate with both the old and the new bonds, by descents in DFT", "imaginary_mode_cm-1": "45i", "enthalpy_over_the_free_reactants_at_298_K_kJ_mol": {"ωB97M-V": 32.9, "PW6B95-D3(BJ)": 32.7, "PBE0-D3(BJ)": 37.7, "r²SCAN-D4": 38.3, "range": "5.6 kJ/mol, 16% of their mean size", "signs": "agree"}, "of_which_zero_point_kJ_mol": 13.4, "entropy_at_298_K_J_mol_K": -239.7, "parting": ["Si–O 1.76 Å, order 0.79", "Si–N 1.84 Å, order 0.78"], "forming": ["Si–N 1.98 Å, order 0.71", "Si–O 2.02 Å, order 0.42"], "charge_on_the_first_reactants_atoms_e": -0.08, "structure_Å": "C 0.00 0.00 0.00; H 0.02 -0.30 1.06; H 1.01 -0.16 -0.42; H -0.22 1.08 -0.05; O -0.92 -0.76 -0.74; Si -2.56 -0.95 -0.44; O -3.34 0.30 -1.19; C -2.98 0.75 -2.48; H -1.88 0.86 -2.58; H -3.45 1.72 -2.66; H -3.32 0.04 -3.26; O -2.56 -0.57 1.20; C -2.47 0.74 1.72; H -2.39 1.50 0.93; H -1.60 0.83 2.39; H -3.38 0.96 2.31; O -2.54 -2.27 -1.60; C -1.58 -2.59 -2.58; H -1.98 -3.44 -3.17; H -1.39 -1.74 -3.25; H -0.63 -2.89 -2.11; C -5.32 -1.20 0.41; H -5.06 -0.70 1.35; H -5.56 -0.44 -0.34; H -6.20 -1.85 0.57; N -4.18 -2.01 -0.04; C -3.90 -3.07 0.95; H -4.75 -3.76 1.02; H -3.01 -3.64 0.65; H -3.71 -2.61 1.93; Si -4.48 -2.84 -1.66; H -5.92 -3.22 -1.36; H -3.92 -4.19 -1.94; H -4.66 -1.94 -2.83"}, {"saddle_between": "an intermediate with both the old and the new bonds and the products' complex, by descents on the potential, whose saddle is like this one", "imaginary_mode_cm-1": "136i", "enthalpy_over_the_free_reactants_at_298_K_kJ_mol": {"ωB97M-V": 24.4, "PW6B95-D3(BJ)": 24.7, "PBE0-D3(BJ)": 27.9, "r²SCAN-D4": 28.3, "range": "3.9 kJ/mol, 15% of their mean size", "signs": "agree"}, "of_which_zero_point_kJ_mol": 13.5, "entropy_at_298_K_J_mol_K": -235.8, "parting": ["Si–O 1.90 Å, order 0.63", "Si–N 1.93 Å, order 0.69"], "forming": ["Si–N 1.86 Å, order 0.77", "Si–O 1.83 Å, order 0.62"], "charge_on_the_first_reactants_atoms_e": -0.07, "structure_Å": "C 0.00 0.00 0.00; H -0.50 -0.52 0.84; H 0.94 0.45 0.37; H -0.67 0.81 -0.35; O 0.24 -0.95 -1.01; Si 0.94 -0.75 -2.49; O 0.64 -2.31 -3.05; C -0.51 -3.05 -2.73; H -0.61 -3.89 -3.45; H -0.46 -3.47 -1.71; H -1.44 -2.45 -2.79; O 0.18 0.12 -3.68; C -0.68 -0.40 -4.67; H -0.75 0.33 -5.49; H -1.70 -0.56 -4.27; H -0.32 -1.36 -5.07; O 1.74 0.91 -2.02; C 1.19 2.22 -1.99; H 1.84 2.90 -2.57; H 0.19 2.19 -2.45; H 1.13 2.58 -0.96; C 3.22 -2.29 -1.91; H 2.75 -2.37 -0.92; H 4.31 -2.26 -1.79; H 2.92 -3.16 -2.51; N 2.77 -1.05 -2.56; C 3.22 -1.03 -3.97; H 2.91 -0.09 -4.45; H 2.78 -1.87 -4.52; H 4.32 -1.10 -4.00; Si 3.48 0.49 -1.66; H 3.35 0.18 -0.21; H 3.81 1.95 -1.87; H 4.87 -0.03 -1.98"}], "lowest_complexes_found": [{"what": "an intermediate with both the old and the new bonds", "enthalpy_over_the_free_reactants_at_298_K_kJ_mol": {"ωB97M-V": 25.7, "PW6B95-D3(BJ)": 26.6, "PBE0-D3(BJ)": 29.0, "r²SCAN-D4": 29.7, "range": "4.0 kJ/mol, 14% of their mean size", "signs": "agree"}, "entropy_at_298_K_J_mol_K": -222.2, "parting": ["Si–O 1.85 Å, order 0.69", "Si–N 1.89 Å, order 0.74"], "forming": ["Si–N 1.88 Å, order 0.73", "Si–O 1.89 Å, order 0.56"], "charge_on_the_first_reactants_atoms_e": -0.1}]}], "rates": {"°C": [100, 200, 300, 400], "log10_rate_constant_cm3_per_molecule_and_s": {"ωB97M-V": [-23.4, -22.1, -21.2, -20.5], "PW6B95-D3(BJ)": [-23.4, -22.1, -21.2, -20.5], "PBE0-D3(BJ)": [-24.1, -22.6, -21.6, -20.9], "r²SCAN-D4": [-24.1, -22.7, -21.6, -20.9], "range": [0.7, 0.6, 0.4, 0.4]}, "ωB97M-V_log10_chance_per_collision": [-13.9, -12.6, -11.8, -11.1], "ωB97M-V_limited_at_300_°C_by": "a saddle", "ωB97M-V_tunnelling_factor_at_the_highest_saddle": [1.0, 1.0, 1.0, 1.0]}, "run_times": ["search over shapes, conformers and spins, with the learned potential OrbMol-v2, 3 runs (9 to 21 atoms): 20 to 131 s each on 4 vCPUs (AMD EPYC).", "ωB97X-D3(BJ) relaxations and vibrations, and single points in four functionals, in PySCF (21 atoms): 1,217 s on 8 vCPUs (AMD EPYC).", "ωB97X-D3(BJ) relaxations and vibrations, and single points in four functionals, in PySCF, 2 runs (9 to 13 atoms): 119 to 245 s each on 4 vCPUs (AMD EPYC, Intel Xeon).", "search over shapes, conformers and spins, with the learned potential OrbMol-v2 (25 atoms): 120 s on 16 vCPUs (AMD EPYC).", "ωB97X-D3(BJ) relaxations and vibrations, and single points in four functionals, in PySCF (25 atoms): 1,538 s on 16 vCPUs (AMD EPYC).", "search for a reaction's path, with the learned potential OrbMol-v2, 2 runs (34 atoms): 2,744 to 3,440 s each on 16 vCPUs (AMD EPYC).", "ωB97X-D3(BJ) saddle search and vibrations, and single points in four functionals, in PySCF, 2 runs (34 atoms): 9,680 to 10,357 s each on 16 vCPUs (AMD EPYC, Intel Xeon).", "ωB97X-D3(BJ) relaxation of a complex, its vibrations, and single points in four functionals, in PySCF (34 atoms): 7,913 s on 16 vCPUs (Intel Xeon)."]}